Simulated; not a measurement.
{"material": "Pbam Y₄C₅(110) on P6₃mc CdSe(11-20)", "family": "metals on semiconductors and insulators", "design": {"substrate": "CdSe", "film": "Y4C5", "fit": 1}, "method": "One abrupt interface between two stoichiometric slabs in vacuum, at 0 K, with the film strained to the substrate. Indices are on the axes of each space group's standard setting. Each crystal was relaxed beforehand in r²SCAN+rVV10 in VASP. The learned potential PET-MAD ranked its faces and endings, and with D3 chose the arrangement, and but for magnetic metals and some other magnets set the film's thinning and inner displacements and each slab's far face, which DFT holds as they are. r²SCAN+rVV10 in our DFT code (PAW, 480 eV, dipole correction) relaxed up to 6 Å on each side of the interface, and the same atoms of each slab alone, for up to three pairs of endings. The values are those of the pair with the highest work of separation less the cost of its two cuts, which is the potential's less what the bare slabs gain in DFT. Band edges are those of the unstrained bulk crystals in HSE06, plus any spin–orbit shift from r²SCAN in VASP, lined up by the atoms' potentials in each slab's middle, and followed to the interface along any field there.", "check_against_measurements": {"summary": "The barriers were compared with published measurements on 249 pairs, whatever face was measured and with a pair's two barriers related by its measured gap, and were 0.45 eV off for electrons and 0.53 for holes (root mean square), with the largest misses on wide gaps. Their differences between two substrates under one metal beat predicting none, though for electrons only narrowly without the gaps of over 5 eV, but those between two metals on one substrate didn't: they were 0.44 eV off against 0.38, though 70% of those measured at 0.2 eV or more had the right sign. The works were compared with those of 62 pairs, mostly from liquid drops on ceramics or glass and then raised by 28% (the median by which the solid metals' calculated surface energies exceed their liquids' measured surface tensions), and were 0.76 J/m² too high on average, most of all on nitrides, SiC and diamond, and their differences were worse than predicting none (1.04 against 0.54 J/m²). The dipole is unchecked. Where two metals' barriers were calculated to differ by 0.65 eV or more, the measured difference was typically a third of that, so a ranking of metals is the calculation's, and may not hold in real contacts. The 25 electron barriers that were calculated at 0.6 eV or less, with 1.5 eV or more for holes, were 0.5 eV too low on average. About a fifth of the library was added after this comparison: most of its magnets, ordered alloys and semimetals, every crystal of over 24 atoms, and those with Pr, Nd or a noble gas. Eleven electron barriers with those metals, seven of them Cr's, were then 0.77 eV off, or 0.43 without Cr on BN, which was 2.2 eV too low. Three more were stopped unfinished.", "properties": {"electron barrier": {"bar": "missed, with an error in a change of substrate of 0.63 eV, against a bar of 0.40 and 1.31 for predicting no change", "least_change_taken_as_resolved": "0.65 eV"}, "hole barrier": {"bar": "missed, with an error in a change of substrate of 0.80 eV, against a bar of 0.40 and 1.71 for predicting no change", "least_change_taken_as_resolved": "0.8 eV"}}, "failed": {"a barrier's change between two metals on one substrate": "an error of 0.44 eV, against a bar of 0.40 and 0.38 for predicting no change", "work of separation": "an error in a change of 1.04 J/m², against a bar of 0.45 and 0.54 for predicting no change"}}, "known_limit": "Against measurements of liquid metals on crystals with a gap, this method's works of separation did worse than predicting no change. They are those of ideal, clean faces, and can be many times the measured ones, above all on diamond, SiC and nitrides.", "warnings": ["Nothing tests how far the two crystals would react in time, or whether this interface could be grown. Other faces, endings or oxygen contents can give very different values."], "caution": "Some of these results are doubtful; see the notes after them.", "substrate": {"formula": "CdSe", "space_group": "P6_3mc", "lattice_lengths_A": [4.328, 4.328, 7.049], "face": "(11-20)", "cells_in_the_ending": 1, "outer_planes_before_relaxing": "Cd₂Se₂, Cd₂Se₂ at 2.2 Å", "on_the_relaxed_bare_face": "each element's outermost atom lies at a depth of 0.0 Å for Se and 0.7 Å for Cd", "hse06_gap_eV": 1.46, "r2scan_rvv10_gap_without_spin_orbit_coupling_eV": 1.08, "spin_orbit_coupling_included": true, "bare_ionisation_energy_eV": 6.15, "bare_electron_affinity_eV": 4.69}, "film": {"formula": "Y4C5", "space_group": "Pbam", "lattice_lengths_A": [6.567, 11.939, 3.661], "face": "(110)", "cells_in_the_ending": 1, "outer_planes_before_relaxing": "C, C at 0.4 Å, Y₂ at 0.8 Å, YC at 1.3 Å", "on_the_relaxed_bare_face": "each element's outermost atom lies at a depth of 0.0 Å for C and 0.5 Å for Y", "note": "The lattice lengths are the unstrained crystal's, and the bare levels the strained film's.", "bare_work_function_eV": 3.56}, "fit": "2 cells of Y₄C₅(110) on 2 of CdSe(11-20), with [001] along [1-100], in 105.7 Å² and 160 atoms; the film is strained by +3.5% and +2.4% in the plane and −2.5% along its normal", "values": {"electron_barrier_eV": -0.27, "hole_barrier_eV": 1.73, "work_of_separation_J_per_m2": 1.09, "shortest_distance_across_A": 2.3, "interface_dipole_eV": -0.86}, "standard_errors": {"electron_barrier_eV": 0.27, "hole_barrier_eV": 0.27, "interface_dipole_eV": 0.27}, "definitions": {"electron_barrier_eV": "The substrate's conduction edge less the Fermi level.", "hole_barrier_eV": "The Fermi level less the substrate's valence edge.", "work_of_separation_J_per_m2": "The energy to part the interface into two relaxed slabs, with the film still strained.", "shortest_distance_across_A": "The shortest distance between an atom of the substrate and one of the film.", "interface_dipole_eV": "How far joining raises the film's levels against the substrate's, from where a common vacuum level puts them.", "standard_errors": "Rough allowances for tied endings, a field in a slab, charge in r²SCAN's bands or a semimetal's gap on the k-mesh. They aren't statistical, and leave out the method's own error."}, "search": ["the learned potential PET-MAD, with D3's dispersion, relaxed 32 placings, and has a work of separation of 1.18 J/m² for this one", "CdSe ends, before relaxing and in one cell of its face, in Cd₂Se₂, Cd₂Se₂ at 2.2 Å", "Y₄C₅ ends, before relaxing and in one cell of its face, in C, C at 0.4 Å, Y₂ at 0.8 Å, YC at 1.3 Å"], "other_endings": [], "bonding": "shortest distance across 2.30 Å (C–Cd, the film's atom first); contacts within 1.17 times their covalent radii and 0.7 Å of both atoms' shortest: C–Cd 2.8 per nm² at 2.30–2.47 Å, Y–Se 7.6 per nm² at 2.88–3.62 Å, Y–Cd 2.8 per nm² at 3.18–3.26 Å", "structure": {"cell_A": [[0.0, 7.497, 0.0], [-14.097, 0.0, 0.0], [0.0, 0.0, 48.0]], "symbols": "Cd Cd Se Se Cd Cd Se Se Cd Cd Se Se Cd Cd Se Se Cd Cd Se Se Cd Cd Se Se Cd Cd Se Se Cd Cd Se Se Cd Cd Se Se Cd Cd Se Se Cd Cd Se Se Cd Cd Se Se Cd Cd Se Se Cd Cd Se Se Cd Cd Se Se Cd Cd Se Se Cd Cd Se Se Cd Cd Se Se Cd Cd Se Se Cd Cd Se Se Cd Cd Se Se Cd Cd Se Se C C Y Y C Y C Y C C Y C Y C Y Y C C C C Y Y C Y C Y C C Y C Y C Y Y C C C C Y Y C Y C Y C C Y C Y C Y Y C C C C Y Y C Y C Y C C Y C Y C Y Y C C", "substrate_atoms": 88, "positions_from_the_learned_potential_A": [[-0.38, 4.56, 7.99], [-3.91, 2.93, 8.0], [-2.79, 5.13, 7.3], [-6.31, 2.36, 7.3], [-0.02, 1.24, 9.54], [-3.55, 6.25, 9.54], [-2.7, 1.27, 9.64], [-6.23, 6.22, 9.63], [-0.03, 4.98, 11.82], [-3.56, 2.51, 11.82], [-2.69, 5.01, 11.75], [-6.21, 2.48, 11.75], [-0.0, 1.25, 13.94], [-3.53, 6.25, 13.94], [-2.65, 1.25, 13.94], [-6.18, 6.25, 13.94], [-0.0, 5.0, 16.1], [-3.53, 2.5, 16.1], [-2.65, 5.0, 16.1], [-6.18, 2.5, 16.1], [-0.0, 1.25, 18.26], [-3.53, 6.25, 18.26], [-2.65, 1.25, 18.26], [-6.18, 6.25, 18.26], [-0.0, 5.0, 20.43], [-3.53, 2.5, 20.43], [-2.65, 5.0, 20.43], [-6.18, 2.5, 20.43], [-0.0, 1.25, 22.59], [-3.53, 6.25, 22.59], [-2.65, 1.25, 22.59], [-6.18, 6.25, 22.59], [-0.03, 5.09, 24.77], [-3.37, 2.41, 24.82], [-2.67, 4.98, 24.79], [-6.02, 2.65, 24.58], [-14.09, 1.4, 27.03], [-3.41, 6.14, 27.02], [-2.7, 1.19, 27.14], [-6.07, 6.52, 26.78], [-13.86, 4.97, 29.25], [-4.42, 2.56, 28.66], [-2.4, 4.46, 28.9], [-7.02, 2.91, 28.63], [-7.43, 4.56, 7.99], [-10.96, 2.93, 8.0], [-9.83, 5.13, 7.3], [-13.36, 2.36, 7.3], [-7.07, 1.24, 9.54], [-10.6, 6.25, 9.54], [-9.75, 1.27, 9.64], [-13.27, 6.22, 9.63], [-7.08, 4.98, 11.82], [-10.6, 2.51, 11.82], [-9.74, 5.01, 11.75], [-13.26, 2.48, 11.75], [-7.05, 1.25, 13.94], [-10.57, 6.25, 13.94], [-9.7, 1.25, 13.94], [-13.23, 6.25, 13.94], [-7.05, 5.0, 16.1], [-10.57, 2.5, 16.1], [-9.7, 5.0, 16.1], [-13.23, 2.5, 16.1], [-7.05, 1.25, 18.26], [-10.57, 6.25, 18.26], [-9.7, 1.25, 18.26], [-13.23, 6.25, 18.26], [-7.05, 5.0, 20.43], [-10.57, 2.5, 20.43], [-9.7, 5.0, 20.43], [-13.23, 2.5, 20.43], [-7.05, 1.25, 22.59], [-10.57, 6.25, 22.59], [-9.7, 1.25, 22.59], [-13.23, 6.25, 22.59], [-7.05, 5.06, 24.77], [-10.74, 2.55, 24.62], [-9.71, 4.97, 24.8], [-13.36, 2.55, 24.78], [-7.23, 1.38, 26.46], [-10.73, 6.22, 26.84], [-9.8, 1.16, 26.64], [-13.34, 6.32, 27.03], [-7.1, 5.49, 28.87], [-9.84, 2.05, 29.12], [-9.9, 5.8, 29.45], [-12.77, 2.55, 28.98], [-2.49, 2.12, 40.66], [-3.76, 2.11, 40.7], [-11.03, 0.24, 40.25], [-6.23, 2.11, 40.12], [-8.71, 2.11, 39.78], [-0.13, 2.11, 39.74], [-9.9, 2.11, 39.17], [-3.38, 0.24, 39.05], [-12.87, 0.24, 38.71], [-5.84, 0.24, 38.61], [-8.33, 0.24, 38.09], [-1.78, 2.11, 38.0], [-11.64, 2.11, 37.46], [-2.87, 2.11, 37.22], [-5.52, 2.11, 36.92], [-0.52, 0.23, 36.87], [-7.93, 2.12, 36.46], [-9.23, 2.11, 36.17], [-13.18, 2.11, 35.43], [-0.37, 2.11, 35.09], [-7.87, 0.24, 34.67], [-2.77, 2.12, 34.6], [-5.37, 2.12, 34.35], [-10.77, 2.1, 34.08], [-6.49, 2.12, 33.63], [-0.03, 0.18, 33.42], [-9.57, 0.24, 32.9], [-2.47, 0.27, 32.93], [-4.91, 0.21, 32.6], [-12.54, 2.1, 32.46], [-8.16, 2.12, 31.8], [-13.72, 2.11, 31.88], [-2.08, 2.2, 31.33], [-11.42, 0.26, 31.17], [-4.53, 2.08, 30.96], [-5.8, 2.05, 31.14], [-2.49, 5.87, 40.66], [-3.76, 5.86, 40.7], [-11.03, 3.99, 40.25], [-6.23, 5.86, 40.12], [-8.71, 5.86, 39.78], [-0.13, 5.86, 39.74], [-9.9, 5.86, 39.17], [-3.38, 3.99, 39.05], [-12.87, 3.99, 38.71], [-5.84, 3.98, 38.61], [-8.33, 3.99, 38.09], [-1.78, 5.86, 38.0], [-11.64, 5.86, 37.46], [-2.87, 5.86, 37.22], [-5.52, 5.86, 36.92], [-0.52, 3.98, 36.87], [-7.93, 5.87, 36.46], [-9.23, 5.86, 36.17], [-13.22, 5.86, 35.45], [-0.42, 5.87, 35.09], [-7.86, 3.99, 34.68], [-2.79, 5.87, 34.61], [-5.41, 5.85, 34.33], [-10.86, 5.86, 34.04], [-6.54, 5.86, 33.63], [-0.0, 4.02, 33.45], [-9.54, 3.98, 32.92], [-2.48, 3.98, 32.92], [-4.95, 4.0, 32.56], [-12.52, 5.84, 32.29], [-8.29, 5.87, 31.89], [-13.68, 5.83, 31.56], [-2.18, 5.86, 31.35], [-11.37, 3.93, 31.2], [-4.68, 5.89, 30.94], [-5.95, 5.88, 30.87]], "relaxed_positions_A": [[-0.38, 4.56, 7.99], [-3.91, 2.93, 8.0], [-2.79, 5.13, 7.3], [-6.31, 2.36, 7.3], [-0.02, 1.24, 9.54], [-3.55, 6.25, 9.54], [-2.7, 1.27, 9.64], [-6.23, 6.22, 9.63], [-0.03, 4.98, 11.82], [-3.56, 2.51, 11.82], [-2.69, 5.01, 11.75], [-6.21, 2.48, 11.75], [-0.0, 1.25, 13.94], [-3.53, 6.25, 13.94], [-2.65, 1.25, 13.94], [-6.18, 6.25, 13.94], [-0.0, 5.0, 16.1], [-3.53, 2.5, 16.1], [-2.65, 5.0, 16.1], [-6.18, 2.5, 16.1], [-0.0, 1.25, 18.26], [-3.53, 6.25, 18.26], [-2.65, 1.25, 18.26], [-6.18, 6.25, 18.26], [-0.0, 5.0, 20.43], [-3.53, 2.5, 20.43], [-2.65, 5.0, 20.43], [-6.18, 2.5, 20.43], [-0.0, 1.25, 22.59], [-3.53, 6.25, 22.59], [-2.65, 1.25, 22.59], [-6.18, 6.25, 22.59], [-0.02, 5.08, 24.8], [-3.33, 2.4, 24.87], [-2.66, 4.98, 24.76], [-5.97, 2.67, 24.52], [-14.07, 1.38, 27.05], [-3.38, 6.14, 27.01], [-2.68, 1.19, 27.17], [-6.04, 6.52, 26.75], [-13.83, 4.91, 29.3], [-4.4, 2.65, 28.68], [-2.36, 4.47, 28.85], [-7.0, 2.97, 28.5], [-7.43, 4.56, 7.99], [-10.96, 2.93, 8.0], [-9.83, 5.13, 7.3], [-13.36, 2.36, 7.3], [-7.07, 1.24, 9.54], [-10.6, 6.25, 9.54], [-9.75, 1.27, 9.64], [-13.27, 6.22, 9.63], [-7.08, 4.98, 11.82], [-10.6, 2.51, 11.82], [-9.74, 5.01, 11.75], [-13.26, 2.48, 11.75], [-7.05, 1.25, 13.94], [-10.57, 6.25, 13.94], [-9.7, 1.25, 13.94], [-13.23, 6.25, 13.94], [-7.05, 5.0, 16.1], [-10.57, 2.5, 16.1], [-9.7, 5.0, 16.1], [-13.23, 2.5, 16.1], [-7.05, 1.25, 18.26], [-10.57, 6.25, 18.26], [-9.7, 1.25, 18.26], [-13.23, 6.25, 18.26], [-7.05, 5.0, 20.43], [-10.57, 2.5, 20.43], [-9.7, 5.0, 20.43], [-13.23, 2.5, 20.43], [-7.05, 1.25, 22.59], [-10.57, 6.25, 22.59], [-9.7, 1.25, 22.59], [-13.23, 6.25, 22.59], [-7.05, 5.05, 24.8], [-10.75, 2.53, 24.65], [-9.71, 4.96, 24.78], [-13.37, 2.54, 24.77], [-7.18, 1.38, 26.39], [-10.72, 6.2, 26.86], [-9.75, 1.12, 26.6], [-13.33, 6.3, 27.03], [-7.1, 5.56, 28.88], [-9.77, 2.07, 29.08], [-9.88, 5.83, 29.46], [-12.62, 2.54, 28.89], [-2.55, 2.12, 40.71], [-3.82, 2.12, 40.75], [-11.09, 0.24, 40.3], [-6.29, 2.12, 40.17], [-8.77, 2.12, 39.83], [-0.2, 2.12, 39.79], [-9.97, 2.12, 39.22], [-3.44, 0.24, 39.1], [-12.93, 0.24, 38.76], [-5.9, 0.24, 38.66], [-8.39, 0.24, 38.14], [-1.84, 2.12, 38.05], [-11.7, 2.12, 37.51], [-2.93, 2.12, 37.27], [-5.58, 2.12, 36.97], [-0.58, 0.24, 36.92], [-7.99, 2.12, 36.51], [-9.29, 2.11, 36.22], [-13.2, 2.11, 35.42], [-0.39, 2.11, 35.11], [-7.86, 0.24, 34.69], [-2.78, 2.13, 34.63], [-5.38, 2.11, 34.38], [-10.8, 2.12, 34.1], [-6.51, 2.12, 33.68], [-0.05, 0.2, 33.44], [-9.59, 0.26, 32.93], [-2.51, 0.27, 32.95], [-4.9, 0.21, 32.62], [-12.56, 2.12, 32.43], [-8.15, 2.12, 31.83], [-13.75, 2.13, 31.88], [-2.08, 2.2, 31.35], [-11.38, 0.27, 31.19], [-4.53, 2.08, 30.93], [-5.8, 2.05, 31.09], [-2.55, 5.87, 40.71], [-3.82, 5.86, 40.75], [-11.09, 3.99, 40.3], [-6.29, 5.86, 40.17], [-8.77, 5.87, 39.83], [-0.2, 5.86, 39.79], [-9.97, 5.87, 39.22], [-3.44, 3.99, 39.1], [-12.93, 3.99, 38.76], [-5.9, 3.99, 38.66], [-8.39, 3.99, 38.14], [-1.84, 5.86, 38.05], [-11.7, 5.87, 37.51], [-2.93, 5.87, 37.27], [-5.58, 5.86, 36.97], [-0.58, 3.99, 36.92], [-7.99, 5.87, 36.51], [-9.29, 5.86, 36.22], [-13.27, 5.86, 35.49], [-0.44, 5.87, 35.1], [-7.85, 4.0, 34.69], [-2.83, 5.87, 34.64], [-5.42, 5.86, 34.35], [-10.86, 5.87, 34.06], [-6.56, 5.87, 33.66], [-0.03, 4.02, 33.49], [-9.55, 3.99, 32.94], [-2.51, 4.0, 32.94], [-4.93, 4.01, 32.6], [-12.54, 5.87, 32.3], [-8.27, 5.88, 31.92], [-13.7, 5.84, 31.59], [-2.18, 5.85, 31.36], [-11.35, 3.96, 31.2], [-4.66, 5.91, 30.9], [-5.94, 5.87, 30.84]], "largest_force_eV_per_A": 0.048}, "notes_on_the_results": {"warnings": ["The Fermi level has reached r²SCAN's own conduction band, whose carriers hold it back, so the barriers are less sure. The edges are read just behind the relaxed atoms.", "A negative barrier's size isn't reliable, since the edges were corrected after the charge had settled, and the k-mesh misses the band's extremum. It means that there is little or no barrier, and that the other is about the gap."]}, "run_times": ["structure search with the learned potential PET-MAD and D3 (160 atoms): 331 s on 16 vCPUs (AMD EPYC).", "r²SCAN+rVV10 potentials and edges of a bulk crystal in our DFT code (4 atoms): 6 s on 16 vCPUs (AMD EPYC).", "HSE06 band edges of a bulk crystal in our DFT code (4 atoms): 26 s on 16 vCPUs (Intel Xeon).", "r²SCAN+rVV10 relaxation of a slab in our DFT code, 3 runs (72 to 160 atoms): 69 to 1,802 s each on 16 vCPUs (AMD EPYC, Intel Xeon).", "r²SCAN+rVV10 single point of a slab in our DFT code, 3 runs (72 to 160 atoms): 40 to 1,169 s each on 16 vCPUs (AMD EPYC, Intel Xeon)."]}